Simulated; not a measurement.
{"material": "I4/mmm MoSi₂(101) on Pmn2₁ AgCd₂GaS₄(010)", "family": "metals on semiconductors and insulators", "design": {"substrate": "AgCd2GaS4", "film": "MoSi2", "fit": 1}, "method": "One abrupt interface between two stoichiometric slabs in vacuum, at 0 K, with the film strained to the substrate. Indices are on the axes of each space group's standard setting. Each crystal was relaxed beforehand in r²SCAN+rVV10 in VASP. The learned potential PET-MAD ranked its faces and endings, and with D3 chose the arrangement, and but for magnetic metals and some other magnets set the film's thinning and inner displacements and each slab's far face, which DFT holds as they are. r²SCAN+rVV10 in our DFT code (PAW, 480 eV, dipole correction) relaxed up to 6 Å on each side of the interface, and the same atoms of each slab alone, for up to three pairs of endings. The values are those of the pair with the highest work of separation less the cost of its two cuts, which is the potential's less what the bare slabs gain in DFT. Band edges are those of the unstrained bulk crystals in HSE06, plus any spin–orbit shift from r²SCAN in VASP, lined up by the atoms' potentials in each slab's middle, and followed to the interface along any field there.", "check_against_measurements": {"summary": "The barriers were compared with published measurements on 249 pairs, whatever face was measured and with a pair's two barriers related by its measured gap, and were 0.45 eV off for electrons and 0.53 for holes (root mean square), with the largest misses on wide gaps. Their differences between two substrates under one metal beat predicting none, though for electrons only narrowly without the gaps of over 5 eV, but those between two metals on one substrate didn't: they were 0.44 eV off against 0.38, though 70% of those measured at 0.2 eV or more had the right sign. The works were compared with those of 62 pairs, mostly from liquid drops on ceramics or glass and then raised by 28% (the median by which the solid metals' calculated surface energies exceed their liquids' measured surface tensions), and were 0.76 J/m² too high on average, most of all on nitrides, SiC and diamond, and their differences were worse than predicting none (1.04 against 0.54 J/m²). The dipole is unchecked. Where two metals' barriers were calculated to differ by 0.65 eV or more, the measured difference was typically a third of that, so a ranking of metals is the calculation's, and may not hold in real contacts. The 25 electron barriers that were calculated at 0.6 eV or less, with 1.5 eV or more for holes, were 0.5 eV too low on average. About a fifth of the library was added after this comparison: most of its magnets, ordered alloys and semimetals, every crystal of over 24 atoms, and those with Pr, Nd or a noble gas. Eleven electron barriers with those metals, seven of them Cr's, were then 0.77 eV off, or 0.43 without Cr on BN, which was 2.2 eV too low. Three more were stopped unfinished.", "properties": {"electron barrier": {"bar": "missed, with an error in a change of substrate of 0.63 eV, against a bar of 0.40 and 1.31 for predicting no change", "least_change_taken_as_resolved": "0.65 eV"}, "hole barrier": {"bar": "missed, with an error in a change of substrate of 0.80 eV, against a bar of 0.40 and 1.71 for predicting no change", "least_change_taken_as_resolved": "0.8 eV"}}, "failed": {"a barrier's change between two metals on one substrate": "an error of 0.44 eV, against a bar of 0.40 and 0.38 for predicting no change", "work of separation": "an error in a change of 1.04 J/m², against a bar of 0.45 and 0.54 for predicting no change"}}, "known_limit": "Against measurements of liquid metals on crystals with a gap, this method's works of separation did worse than predicting no change. They are those of ideal, clean faces, and can be many times the measured ones, above all on diamond, SiC and nitrides.", "warnings": ["Nothing tests how far the two crystals would react in time, or whether this interface could be grown. Other faces, endings or oxygen contents can give very different values."], "caution": "Some of these results are doubtful; see the notes after them.", "substrate": {"formula": "AgCd2GaS4", "space_group": "Pmn2_1", "lattice_lengths_A": [8.135, 6.902, 6.609], "face": "(010)", "cells_in_the_ending": 1, "outer_planes_before_relaxing": "Cd₂S₂, AgGaS₂ at 1.1 Å", "on_the_relaxed_bare_face": "each element's outermost atom lies at a depth of 0.0 Å for S, 0.8 Å for Cd, 1.1 Å for Ga and 1.2 Å for Ag", "hse06_gap_eV": 2.23, "r2scan_rvv10_gap_without_spin_orbit_coupling_eV": 1.56, "spin_orbit_coupling_included": true, "bare_ionisation_energy_eV": 6.62, "bare_electron_affinity_eV": 4.4}, "film": {"formula": "MoSi2", "space_group": "I4/mmm", "lattice_lengths_A": [3.198, 3.198, 7.817], "face": "(101)", "cells_in_the_ending": 1, "outer_planes_before_relaxing": "Si, Mo at 1.0 Å, Si at 2.0 Å, Si at 3.0 Å", "on_the_relaxed_bare_face": "each element's outermost atom lies at a depth of 0.0 Å for Si and 0.9 Å for Mo", "note": "The lattice lengths are the unstrained crystal's, and the bare levels the strained film's.", "bare_work_function_eV": 5.16}, "fit": "4 cells of MoSi₂(101) on 1 of AgCd₂GaS₄(010), with [010] along [001], in 53.8 Å² and 112 atoms; the film is strained by +3.3% and −3.7% in the plane and −0.1% along its normal", "values": {"electron_barrier_eV": 0.61, "hole_barrier_eV": 1.61, "work_of_separation_J_per_m2": 1.42, "shortest_distance_across_A": 2.18, "interface_dipole_eV": 0.15}, "standard_errors": {}, "definitions": {"electron_barrier_eV": "The substrate's conduction edge less the Fermi level.", "hole_barrier_eV": "The Fermi level less the substrate's valence edge.", "work_of_separation_J_per_m2": "The energy to part the interface into two relaxed slabs, with the film still strained.", "shortest_distance_across_A": "The shortest distance between an atom of the substrate and one of the film.", "interface_dipole_eV": "How far joining raises the film's levels against the substrate's, from where a common vacuum level puts them."}, "search": ["the learned potential PET-MAD, with D3's dispersion, relaxed 32 placings, and has a work of separation of 1.39 J/m² for this one", "AgCd₂GaS₄ ends, before relaxing and in one cell of its face, in Cd₂S₂, AgGaS₂ at 1.1 Å", "MoSi₂ ends, before relaxing and in one cell of its face, in Si, Mo at 1.0 Å, Si at 2.0 Å, Si at 3.0 Å"], "other_endings": [], "bonding": "shortest distance across 2.18 Å (Si–S, the film's atom first); contacts within 1.17 times their covalent radii and 0.7 Å of both atoms' shortest: Si–S 3.7 per nm² at 2.18–2.27 Å, Mo–S 1.9 per nm² at 2.57 Å, Si–Ag 3.7 per nm² at 2.66–2.75 Å, Si–Cd 3.7 per nm² at 2.73 Å, Mo–Cd 3.7 per nm² at 2.82–2.85 Å, Mo–Ag 1.9 per nm² at 3.12 Å", "structure": {"cell_A": [[6.609, 0.0, 0.0], [0.0, 8.135, 0.0], [0.0, 0.0, 51.2]], "symbols": "Cd Cd S S S Ga Ag S S Ag Ga S S S Cd Cd Cd Cd S S S Ga Ag S S Ag Ga S S S Cd Cd Cd Cd S S S Ga Ag S S Ag Ga S S S Cd Cd Cd Cd S S S Ga Ag S S Ag Ga S S S Cd Cd Si Mo Si Si Mo Si Si Mo Si Si Mo Si Si Mo Si Si Mo Si Si Mo Si Si Mo Si Si Mo Si Si Mo Si Si Mo Si Si Mo Si Si Mo Si Si Mo Si Si Mo Si Si Mo Si", "substrate_atoms": 64, "positions_from_the_learned_potential_A": [[3.76, 2.04, 7.53], [3.75, 6.09, 7.54], [6.04, 2.19, 6.76], [6.03, 5.96, 6.77], [2.34, 4.07, 7.81], [0.03, 4.07, 7.84], [6.53, 0.01, 7.96], [2.52, 0.0, 8.27], [5.9, 4.07, 10.06], [3.35, 4.07, 10.17], [3.31, 0.0, 10.41], [5.59, 8.14, 10.39], [2.57, 1.9, 11.39], [2.57, 6.24, 11.39], [0.03, 2.06, 11.4], [0.03, 6.08, 11.4], [3.33, 2.01, 13.81], [3.33, 6.12, 13.81], [5.87, 2.17, 13.82], [5.87, 5.96, 13.82], [2.29, 4.07, 14.83], [0.01, 4.07, 14.84], [0.01, 0.0, 14.94], [2.54, 0.0, 15.13], [5.85, 4.07, 16.98], [3.31, 4.07, 17.17], [3.32, 0.0, 17.27], [5.59, 0.0, 17.28], [2.57, 1.9, 18.29], [2.57, 6.24, 18.29], [0.03, 2.06, 18.3], [0.03, 6.08, 18.3], [3.33, 2.01, 20.71], [3.33, 6.12, 20.71], [5.87, 2.17, 20.72], [5.87, 5.96, 20.72], [2.29, 4.07, 21.73], [0.01, 4.07, 21.74], [0.01, 0.0, 21.84], [2.54, 0.0, 22.03], [5.85, 4.07, 23.88], [3.31, 4.07, 24.07], [3.32, 0.0, 24.17], [5.59, 0.0, 24.18], [2.57, 1.9, 25.19], [2.57, 6.24, 25.19], [0.03, 2.06, 25.2], [0.03, 6.08, 25.2], [3.27, 2.01, 27.63], [3.31, 6.0, 27.61], [5.82, 2.24, 27.59], [5.84, 5.98, 27.56], [2.27, 4.02, 28.84], [6.58, 4.11, 28.63], [6.55, 0.02, 28.59], [2.46, 8.06, 28.86], [5.68, 4.42, 30.67], [3.14, 3.91, 31.34], [3.25, 8.1, 30.98], [5.46, 0.32, 30.87], [1.94, 1.61, 32.12], [2.82, 6.29, 32.37], [5.89, 2.47, 32.21], [6.43, 6.45, 32.12], [3.32, 5.95, 44.44], [3.32, 3.59, 43.56], [1.67, 5.29, 42.65], [1.67, 2.95, 41.69], [3.32, 4.68, 40.65], [1.67, 6.41, 39.69], [1.67, 4.09, 38.73], [3.32, 5.83, 37.73], [3.32, 3.49, 36.73], [1.67, 5.23, 35.78], [5.0, 2.89, 34.86], [3.37, 4.54, 34.0], [1.67, 1.89, 44.44], [1.67, 7.65, 43.56], [0.02, 1.22, 42.65], [0.02, 7.02, 41.69], [1.67, 0.61, 40.65], [0.02, 2.35, 39.69], [0.02, 0.03, 38.73], [1.68, 1.77, 37.73], [1.67, 7.56, 36.74], [0.03, 1.18, 35.79], [3.3, 6.96, 34.8], [1.64, 0.45, 34.0], [0.02, 5.95, 44.44], [0.02, 3.59, 43.56], [4.98, 5.29, 42.65], [4.98, 2.95, 41.69], [0.02, 4.68, 40.65], [4.97, 6.41, 39.69], [4.98, 4.1, 38.73], [0.02, 5.83, 37.75], [0.03, 3.5, 36.73], [4.97, 5.25, 35.8], [1.68, 2.9, 34.79], [0.01, 4.6, 34.04], [4.98, 1.89, 44.44], [4.98, 7.65, 43.56], [3.32, 1.22, 42.65], [3.32, 7.02, 41.69], [4.97, 0.61, 40.65], [3.32, 2.35, 39.69], [3.32, 0.03, 38.73], [4.97, 1.76, 37.75], [4.97, 7.57, 36.74], [3.32, 1.17, 35.76], [0.0, 6.96, 34.89], [5.0, 0.5, 34.01]], "relaxed_positions_A": [[3.76, 2.04, 7.53], [3.75, 6.09, 7.54], [6.04, 2.19, 6.76], [6.03, 5.96, 6.77], [2.34, 4.07, 7.81], [0.03, 4.07, 7.84], [6.53, 0.01, 7.96], [2.52, 0.0, 8.27], [5.9, 4.07, 10.06], [3.35, 4.07, 10.17], [3.31, 0.0, 10.41], [5.59, 8.14, 10.39], [2.57, 1.9, 11.39], [2.57, 6.24, 11.39], [0.03, 2.06, 11.4], [0.03, 6.08, 11.4], [3.33, 2.01, 13.81], [3.33, 6.12, 13.81], [5.87, 2.17, 13.82], [5.87, 5.96, 13.82], [2.29, 4.07, 14.83], [0.01, 4.07, 14.84], [0.01, 0.0, 14.94], [2.54, 0.0, 15.13], [5.85, 4.07, 16.98], [3.31, 4.07, 17.17], [3.32, 0.0, 17.27], [5.59, 0.0, 17.28], [2.57, 1.9, 18.29], [2.57, 6.24, 18.29], [0.03, 2.06, 18.3], [0.03, 6.08, 18.3], [3.33, 2.01, 20.71], [3.33, 6.12, 20.71], [5.87, 2.17, 20.72], [5.87, 5.96, 20.72], [2.29, 4.07, 21.73], [0.01, 4.07, 21.74], [0.01, 0.0, 21.84], [2.54, 0.0, 22.03], [5.85, 4.07, 23.88], [3.31, 4.07, 24.07], [3.32, 0.0, 24.17], [5.59, 0.0, 24.18], [2.57, 1.9, 25.19], [2.57, 6.24, 25.19], [0.03, 2.06, 25.2], [0.03, 6.08, 25.2], [3.27, 1.95, 27.65], [3.34, 5.86, 27.6], [5.82, 2.22, 27.58], [5.87, 5.91, 27.56], [2.35, 3.95, 28.89], [6.7, 4.05, 28.61], [6.56, -0.0, 28.5], [2.44, 7.94, 28.79], [5.92, 4.37, 30.71], [1.6, 4.09, 32.04], [3.2, 8.04, 30.9], [5.4, 0.34, 30.75], [1.9, 1.43, 32.07], [3.29, 6.19, 32.48], [5.4, 2.44, 32.22], [6.13, 6.54, 32.23], [3.37, 6.04, 44.58], [3.37, 3.68, 43.7], [1.72, 5.38, 42.79], [1.72, 3.04, 41.82], [3.37, 4.77, 40.79], [1.72, 6.5, 39.83], [1.72, 4.18, 38.86], [3.37, 5.91, 37.85], [3.37, 3.56, 36.85], [1.73, 5.31, 35.91], [5.04, 2.95, 34.96], [3.4, 4.56, 34.05], [1.72, 1.98, 44.58], [1.72, 7.75, 43.7], [0.07, 1.31, 42.79], [0.07, 7.11, 41.82], [1.72, 0.7, 40.79], [0.07, 2.44, 39.83], [0.07, 0.12, 38.85], [1.72, 1.84, 37.86], [1.72, 7.63, 36.86], [0.09, 1.25, 35.9], [3.36, 7.02, 34.92], [1.7, 0.51, 34.04], [0.07, 6.04, 44.58], [0.07, 3.68, 43.7], [5.03, 5.38, 42.79], [5.03, 3.04, 41.82], [0.07, 4.77, 40.79], [5.02, 6.5, 39.83], [5.02, 4.18, 38.85], [0.07, 5.91, 37.87], [0.07, 3.57, 36.86], [5.02, 5.31, 35.91], [1.72, 2.98, 34.95], [0.06, 4.65, 34.13], [5.03, 1.98, 44.58], [5.03, 7.75, 43.7], [3.37, 1.31, 42.79], [3.37, 7.11, 41.82], [5.02, 0.7, 40.79], [3.37, 2.44, 39.83], [3.37, 0.12, 38.85], [5.02, 1.85, 37.87], [5.02, 7.64, 36.86], [3.35, 1.25, 35.88], [0.05, 7.02, 34.99], [5.04, 0.57, 34.17]], "largest_force_eV_per_A": 0.047}, "notes_on_the_results": {"warnings": ["The joined cell has rearranged, moving an atom of Ag in AgCd₂GaS₄ by 2.0 Å, and another search could end elsewhere."]}, "run_times": ["structure search with the learned potential PET-MAD and D3 (112 atoms): 180 s on 16 vCPUs (Intel Xeon).", "r²SCAN+rVV10 potentials and edges of a bulk crystal in our DFT code (16 atoms): 10 s on 16 vCPUs (AMD EPYC).", "HSE06 band edges of a bulk crystal in our DFT code (16 atoms): 14 s on 16 vCPUs (AMD EPYC).", "r²SCAN+rVV10 relaxation of a slab in our DFT code, 3 runs (48 to 112 atoms): 40 to 971 s each on 16 vCPUs (AMD EPYC, Intel Xeon).", "r²SCAN+rVV10 single point of a slab in our DFT code, 3 runs (48 to 112 atoms): 44 to 572 s each on 16 vCPUs (Intel Xeon)."]}